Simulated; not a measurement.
{"series": "Local modes of P on a site of Te paired with another defect, in zinc-blende ZnTe", "what_changes": "the partner, with the pair's charge", "about": "These values are gathered from the members' own records, and the series may have further members that aren't given here. A pair of members is compared in the methods that have both. The methods disagree on it if two put it in opposite orders, each by more than any stated margin, and it's otherwise too close to tell if one is within that margin. Signs are counted likewise. A percentage is null where the mean size is within the margin. Agreement between methods doesn't show that they're right.", "quantities": [{"quantity": "the harmonic wavenumber of the highest local vibrational mode of the defect's light atoms and their neighbours, in cm⁻¹", "methods_and_checks": ["Plane-wave PAW DFT in VASP, by finite displacements, in cells of 64 to 224 sites. Each method relaxes the defect itself, on one fixed lattice. A mode counts as local only outside the host's phonon bands, so a defect with none may still vibrate faster than one whose mode lies in a gap between them. Another method's value is for the mode that is highest in r²SCAN, though it may not be that method's own highest. It's r²SCAN's value times their ratio, which may be from a smaller cell or fewer k-points. A small v is a vacancy. For modes of heavier atoms, r²SCAN passed a check against 45 measured lines in semiconductors, with none in an oxide. It found no mode for one. Its harmonic values of the rest were 2.0% off on average and 9% at worst, and its changes between defects in one host were 8% off, with the right sign in 269 of the 270 that were over 3%. HSE06 was about 2% off, and PBEsol and RPBE 3 to 4% too low."], "members": [{"member": "P_Te–v_Te(+1)", "note": "In r²SCAN it lies 86% above the host's phonon bands. The light atom with the largest share is P (79%), which is nearest to Zn at 2.27 Å and Zn at 2.32 Å.", "r²SCAN": 378.0, "HSE06": 381.0, "PBEsol": 369.0, "RPBE": 377.0}, {"member": "P_Te–P_Te(+1)", "note": "In r²SCAN it lies 123% above the host's phonon bands. The light atom with the largest share is P (49%), which is nearest to P at 2.18 Å and Zn at 2.40 Å.", "r²SCAN": 454.0, "HSE06": 480.0, "PBEsol": 445.0, "RPBE": 441.0}, {"member": "Cl_Te–P_Te(0)", "note": "In r²SCAN it lies 83% above the host's phonon bands. The light atom with the largest share is P (79%), which is nearest to Zn at 2.28 Å and Zn at 2.33 Å.", "r²SCAN": 372.0, "HSE06": 374.0, "PBEsol": 363.0, "RPBE": 369.0}], "agreement": {"margin": 10.0, "all methods": {"on_each_member's_sign": {"agree": 3, "disagree": 0}, "on_each_pair's_order": {"agree": 2, "disagree": 0, "too_close_to_tell": 1}}, "HSE06 against r²SCAN": {"on_each_member's_sign": {"agree": 3, "disagree": 0}, "on_each_pair's_order": {"agree": 2, "disagree": 0, "too_close_to_tell": 1}, "mean_difference": 10.3, "mean_absolute_difference_as_percent_of_the_mean_size": 2.6, "mean_absolute_difference_in_changes_between_members_as_percent_of_their_mean_size": 29.3}, "PBEsol against r²SCAN": {"on_each_member's_sign": {"agree": 3, "disagree": 0}, "on_each_pair's_order": {"agree": 2, "disagree": 0, "too_close_to_tell": 1}, "mean_difference": -9.0, "mean_absolute_difference_as_percent_of_the_mean_size": 2.2, "mean_absolute_difference_in_changes_between_members_as_percent_of_their_mean_size": 0.0}, "RPBE against r²SCAN": {"on_each_member's_sign": {"agree": 3, "disagree": 0}, "on_each_pair's_order": {"agree": 2, "disagree": 0, "too_close_to_tell": 1}, "mean_difference": -5.67, "mean_absolute_difference_as_percent_of_the_mean_size": 1.4, "mean_absolute_difference_in_changes_between_members_as_percent_of_their_mean_size": 14.6}}}]}